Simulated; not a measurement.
{"formula": "Ce4CmO10", "space_group": "I4/mmm", "property": "effective masses", "method": {"name": "r²SCAN without spin–orbit coupling or phonons, as the bare bands' conductivity masses, averaged over each edge's carriers at 300 K", "program": "The DFT code and BoltzTraP2 26.3.1", "known_error": "We have no test on magnets or on bands as narrow as its electrons', whose masses depend strongly on the functional, and whose real carriers often hop as small polarons."}, "notes": ["A carrier's mass is the harmonic mean over directions.", "The distance to the next band is the least at one k-point, among the states within 0.1 eV of the edge.", "The moments are held in their order, which a real crystal may have lost at 300 K. Another order, even of nearly the same energy, can halve or double a heavy mass.", "Values are capped at 50 mₑ. A heavier mass is only rough, and the interpolation's noise can make it far too light.", "In reality an actinide's 5f bands are much changed by spin–orbit coupling and by correlation, which are left out, so the figures for any edge that is made of them are only a rough guide.", "The remaining notes are on the crystal's structure and ground state.", "Nearly all the compounds of Cm from which the hull is built are copies of like elements' compounds, so a missing competing phase is likelier than usual.", "r²SCAN can choose the wrong magnetic order, or give one to a crystal that really has none."], "caution": "Some of these results are doubtful; see the notes after them.", "values": {"electron_mass_mₑ": 4.2, "electron_masses_by_direction_mₑ": {"in the ab plane": 2.8, "along c": "over 50"}, "electron_density_of_states_mass_mₑ": 4.1, "effective_density_of_conduction_states_at_300_K_per_cm3": 2.1e+20, "distance_to_the_next_conduction_band_of_its_spin_eV": 1.36, "hole_mass_mₑ": 1.8, "hole_masses_by_direction_mₑ": {"in the ab plane": 1.2, "along c": "over 50"}, "hole_density_of_states_mass_mₑ": 4.0, "effective_density_of_valence_states_at_300_K_per_cm3": 2e+20, "distance_to_the_next_valence_band_of_its_spin_eV": 0.18}, "structure": {"cell": {"a": 3.839, "c": 27.132}, "sites": [["Ce", "4e", 0, 0, 0.1999], ["Ce", "4e", 0, 0, 0.4005], ["Cm", "2a", 0, 0, 0], ["O", "4d", 0, 0.5, 0.25], ["O", "8g", 0, 0.5, 0.0496], ["O", "8g", 0, 0.5, 0.1497]], "relaxed_in": "r²SCAN", "starting_structure": "a guess, made by putting other elements into another crystal's structure, with its cell estimated from like compounds, by learned potentials and a fit to DFT's volumes"}, "ground_state": {"method": "r²SCAN", "program": "dft", "energy_above_hull_meV_per_atom": 3, "magnetic_order": "antiferromagnetic"}, "notes_on_the_results": {"notes": ["Electrons: 2.79 mₑ in the ab plane and over 100000 along c, with a harmonic mean of 4.19. Their density-of-states mass, with all bands and valleys, is 4.11 mₑ. At the edge's own wavevector, the next band of its spin lies 1.45 eV higher. Among the states within 0.1 eV of the edge, that vertical distance falls to about 1.36 eV.", "Holes: 1.17 mₑ in the ab plane and over 1000 along c, with a harmonic mean of 1.75. Their density-of-states mass, with all bands and valleys, is 3.98 mₑ. At the edge's own wavevector, the next band of its spin lies 0.31 eV lower. Among the states within 0.1 eV of the edge, that vertical distance falls to about 0.18 eV.", "The gap of these bands, 0.37 eV, is well under HSE06's, 1.37, so their edges may be other states than the real ones, or have other shapes.", "The conduction band may be cerium's 4f, which r²SCAN misplaces.", "The magnetic cell is twice as large as the crystal's primitive cell. That folds the bands, so the next band can be the same one, brought from another wavevector.", "The remaining notes are on the crystal's structure and ground state.", "In r²SCAN, a gap as narrow as this crystal's is often half the real one, or less."]}, "run_times": {"this_property": ["r²SCAN single point with band energies, 8 runs (30 atoms, 256 k-points, spin-polarised): from 2.4 min (bands at 160 k-points) to 8.3 min (bands at 254 k-points) on 16 vCPUs, summing to 43 min.", "BoltzTraP2, band interpolation and Boltzmann transport (30 atoms, 10 bands, 448 irreducible k-points): 3 s on 4 vCPUs (AMD EPYC).", "Together these used 11 vCPU-hours."]}}